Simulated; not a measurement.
{"series": "Ordered monolayers: R = 11-aminoundecyl; bare Cu(111); 4.55 molecules per nm²", "what_changes": "the head", "about": "These values are gathered from the members' own records, and the series may have further members that aren't given here. A pair of members is compared in the methods that have both. The methods disagree on it if two put it in opposite orders, each by more than any stated margin, and it's otherwise too close to tell if one is within that margin. Signs are counted likewise. A percentage is null where the mean size is within the margin. Agreement between methods doesn't show that they're right.", "quantities": [{"quantity": "the energy of the equation, per molecule, in eV", "methods_and_checks": ["Plane-wave PAW DFT in VASP 6.6.1, at 0 K with no vibrations. rev-vdW-DF2 relaxed the structures, and r²SCAN+rVV10, optB88-vdW and BEEF-vdW are single points on those. These calculations missed our marks against measured monolayers, as their changes of work function are off by 69 to 87%, mostly too negative, and their energies are unchecked. A second, harder search of 55 random layers found a packing over 0.1 eV lower for 3 of them, by up to 0.3 eV (16%). It moved their changes of work function, which depend strongly on the packing, by about 0.14 eV (12%) on average, and by up to 1.6 eV."], "members": [{"member": "R–COOH → RCOO* + ½ H₂", "rev-vdW-DF2": -1.59, "r²SCAN+rVV10": -1.8, "optB88-vdW": -2.11, "BEEF-vdW": -1.22}, {"member": "R–PO(OH)₂ → RPO₃H* + ½ H₂", "rev-vdW-DF2": -2.25, "r²SCAN+rVV10": -2.56, "optB88-vdW": -2.8, "BEEF-vdW": -1.45}, {"member": "R–SH → RS* + ½ H₂", "rev-vdW-DF2": -2.08, "r²SCAN+rVV10": -2.3, "optB88-vdW": -2.47, "BEEF-vdW": -1.48}], "agreement": {"margin": 0.1, "all methods": {"on_each_member's_sign": {"agree": 3, "disagree": 0}, "on_each_pair's_order": {"agree": 2, "disagree": 0, "too_close_to_tell": 1}}, "r²SCAN+rVV10 against rev-vdW-DF2": {"on_each_member's_sign": {"agree": 3, "disagree": 0}, "on_each_pair's_order": {"agree": 3, "disagree": 0}, "mean_difference": -0.247, "mean_absolute_difference_as_percent_of_the_mean_size": 12.5, "mean_absolute_difference_in_changes_between_members_as_percent_of_their_mean_size": 15.2}, "optB88-vdW against rev-vdW-DF2": {"on_each_member's_sign": {"agree": 3, "disagree": 0}, "on_each_pair's_order": {"agree": 3, "disagree": 0}, "mean_difference": -0.487, "mean_absolute_difference_as_percent_of_the_mean_size": 24.7, "mean_absolute_difference_in_changes_between_members_as_percent_of_their_mean_size": 24.2}, "BEEF-vdW against rev-vdW-DF2": {"on_each_member's_sign": {"agree": 3, "disagree": 0}, "on_each_pair's_order": {"agree": 2, "disagree": 0, "too_close_to_tell": 1}, "mean_difference": 0.59, "mean_absolute_difference_as_percent_of_the_mean_size": 29.9, "mean_absolute_difference_in_changes_between_members_as_percent_of_their_mean_size": 65.2}}}, {"quantity": "the change of work function, in eV", "methods_and_checks": ["Plane-wave PAW DFT in VASP 6.6.1, at 0 K with no vibrations. rev-vdW-DF2 relaxed the structures, and r²SCAN+rVV10, optB88-vdW and BEEF-vdW are single points on those. These calculations missed our marks against measured monolayers, as their changes of work function are off by 69 to 87%, mostly too negative, and their energies are unchecked. A second, harder search of 55 random layers found a packing over 0.1 eV lower for 3 of them, by up to 0.3 eV (16%). It moved their changes of work function, which depend strongly on the packing, by about 0.14 eV (12%) on average, and by up to 1.6 eV."], "members": [{"member": "R–COOH → RCOO* + ½ H₂", "rev-vdW-DF2": -1.96, "r²SCAN+rVV10": -2.03, "optB88-vdW": -1.9, "BEEF-vdW": -1.74}, {"member": "R–PO(OH)₂ → RPO₃H* + ½ H₂", "rev-vdW-DF2": -0.49, "r²SCAN+rVV10": -0.54, "optB88-vdW": -0.41, "BEEF-vdW": -0.32}, {"member": "R–SH → RS* + ½ H₂", "rev-vdW-DF2": -1.47, "r²SCAN+rVV10": -1.51, "optB88-vdW": -1.4, "BEEF-vdW": -1.28}], "agreement": {"margin": 0.3, "all methods": {"on_each_member's_sign": {"agree": 3, "disagree": 0}, "on_each_pair's_order": {"agree": 3, "disagree": 0}}, "r²SCAN+rVV10 against rev-vdW-DF2": {"on_each_member's_sign": {"agree": 3, "disagree": 0}, "on_each_pair's_order": {"agree": 3, "disagree": 0}, "mean_difference": -0.0533, "mean_absolute_difference_as_percent_of_the_mean_size": 4.1, "mean_absolute_difference_in_changes_between_members_as_percent_of_their_mean_size": 2.0}, "optB88-vdW against rev-vdW-DF2": {"on_each_member's_sign": {"agree": 3, "disagree": 0}, "on_each_pair's_order": {"agree": 3, "disagree": 0}, "mean_difference": 0.07, "mean_absolute_difference_as_percent_of_the_mean_size": 5.4, "mean_absolute_difference_in_changes_between_members_as_percent_of_their_mean_size": 1.4}, "BEEF-vdW against rev-vdW-DF2": {"on_each_member's_sign": {"agree": 3, "disagree": 0}, "on_each_pair's_order": {"agree": 3, "disagree": 0}, "mean_difference": 0.193, "mean_absolute_difference_as_percent_of_the_mean_size": 14.8, "mean_absolute_difference_in_changes_between_members_as_percent_of_their_mean_size": 3.4}}}]}